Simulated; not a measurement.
{"series": "The wires of WSi2 (C11b) along [110]", "what_changes": "the diameter, and with it the cross-section's shape and any surplus element", "about": "These values are gathered from the members' own records, and the series may have further members that aren't given here. A pair of members is compared in the methods that have both. The methods disagree on it if two put it in opposite orders, each by more than any stated margin, and it's otherwise too close to tell if one is within that margin. Signs are counted likewise. A percentage is null where the mean size is within the margin. Agreement between methods doesn't show that they're right.", "quantities": [{"quantity": "the ballistic conductance per area along [110], in 1/(fΩ m²)", "methods_and_checks": [{"for": ["0.48 nm, of W2Si4", "0.82 nm, of W6Si12", "0.95 nm, of W8Si16", "1.26 nm, of W14Si28"], "about": "Plane-wave DFT in VASP, for perfect, free-standing cuts through the crystal, relaxed in r²SCAN in their shortest repeat, and scaled to each other method's lattice. PBEsol+SOC has spin–orbit coupling. Sizes are nominal. The ballistic conductance counts the open channels at 300 K, and isn't a resistivity. It hasn't been checked against measurements."}, {"for": ["0.58 nm, of W3Si6", "1.65 nm, of W24Si48", "2.00 nm, of W36Si70"], "about": "Plane-wave DFT in VASP, for perfect, free-standing cuts through the crystal, relaxed in r²SCAN in their shortest repeat, and scaled to each other method's lattice. Sizes are nominal. The ballistic conductance counts the open channels at 300 K, and isn't a resistivity. It hasn't been checked against measurements."}], "members": [{"member": "0.48 nm, of W2Si4", "note": "An atom moved by 0.6 Å from the ideal cut, so this has partly rebuilt itself, and may no longer have the named faces or the crystal's packing. It has moments in r²SCAN, unlike the bulk in these runs. r²SCAN tends to overestimate a metal's moments, so they may be too large or spurious. Only r²SCAN's values are of a state with spin, as the other methods' final runs have none, which is part of their spread. In r²SCAN two starts ended in different states of the spins, and this is the lowest that we found.", "r²SCAN": 0.758, "PBEsol": 0.752, "RPBE": 0.958, "PBEsol+SOC": 0.696}, {"member": "0.58 nm, of W3Si6", "note": "An atom moved by 1.3 Å from the ideal cut, so this has partly rebuilt itself, and may no longer have the named faces or the crystal's packing. It has moments in r²SCAN, unlike the bulk in these runs. r²SCAN tends to overestimate a metal's moments, so they may be too large or spurious.", "r²SCAN": 0.944, "PBEsol": 1.14, "RPBE": 1.22}, {"member": "0.82 nm, of W6Si12", "note": "An atom moved by 0.6 Å from the ideal cut, so this has partly rebuilt itself, and may no longer have the named faces or the crystal's packing.", "r²SCAN": 0.599, "PBEsol": 0.729, "RPBE": 0.677, "PBEsol+SOC": 0.397}, {"member": "0.95 nm, of W8Si16", "note": "An atom moved by 1.1 Å from the ideal cut, so this has partly rebuilt itself, and may no longer have the named faces or the crystal's packing.", "r²SCAN": 0.294, "PBEsol": 0.284, "RPBE": 0.267, "PBEsol+SOC": 0.272}, {"member": "1.26 nm, of W14Si28", "note": "It has moments in r²SCAN, unlike the bulk in these runs. r²SCAN tends to overestimate a metal's moments, so they may be too large or spurious. The methods differ by over half on the largest moment, which is part of their spread. Its moments gain only 6 meV, on few k-points, and weren't checked on denser ones, which removed some such gains in other wires. In PBEsol the conductance changes by over half within 0.1 eV of the chemical potential, so a small error in the levels would move it much.", "r²SCAN": 0.157, "PBEsol": 0.193, "RPBE": 0.17, "PBEsol+SOC": 0.175}, {"member": "1.65 nm, of W24Si48", "note": "It has moments in r²SCAN, unlike the bulk in these runs. r²SCAN tends to overestimate a metal's moments, so they may be too large or spurious. The methods differ by over half on the largest moment, which is part of their spread. Its moments gain only 15 meV, on few k-points, and weren't checked on denser ones, which removed some such gains in other wires.", "r²SCAN": 0.164, "PBEsol": 0.178, "RPBE": 0.172}, {"member": "2.00 nm, of W36Si70", "r²SCAN": 0.214, "PBEsol": 0.231, "RPBE": 0.22}], "agreement": {"margin": 0.004, "all methods": {"on_each_member's_sign": {"agree": 7, "disagree": 0}, "on_each_pair's_order": {"agree": 20, "disagree": 1}}, "PBEsol against r²SCAN": {"on_each_member's_sign": {"agree": 7, "disagree": 0}, "on_each_pair's_order": {"agree": 20, "disagree": 1}, "mean_difference": 0.0539, "mean_absolute_difference_as_percent_of_the_mean_size": 13.1, "mean_absolute_difference_in_changes_between_members_as_percent_of_their_mean_size": 23.2}, "RPBE against r²SCAN": {"on_each_member's_sign": {"agree": 7, "disagree": 0}, "on_each_pair's_order": {"agree": 20, "disagree": 0, "too_close_to_tell": 1}, "mean_difference": 0.0791, "mean_absolute_difference_as_percent_of_the_mean_size": 19.4, "mean_absolute_difference_in_changes_between_members_as_percent_of_their_mean_size": 34.7}, "PBEsol+SOC against r²SCAN": {"on_each_member's_sign": {"agree": 4, "disagree": 0}, "on_each_pair's_order": {"agree": 6, "disagree": 0}, "mean_difference": -0.067, "mean_absolute_difference_as_percent_of_the_mean_size": 16.8, "mean_absolute_difference_in_changes_between_members_as_percent_of_their_mean_size": 33.2}}}, {"quantity": "the excess energy over the bulk and any surplus element, for the nominal surface, in J/m²", "methods_and_checks": [{"for": ["0.48 nm, of W2Si4", "0.82 nm, of W6Si12", "0.95 nm, of W8Si16", "1.26 nm, of W14Si28"], "about": "Plane-wave DFT in VASP, for perfect, free-standing cuts through the crystal, relaxed in r²SCAN in their shortest repeat, and scaled to each other method's lattice. PBEsol+SOC has spin–orbit coupling. Sizes are nominal. The ballistic conductance counts the open channels at 300 K, and isn't a resistivity. It hasn't been checked against measurements."}, {"for": ["0.58 nm, of W3Si6", "1.65 nm, of W24Si48", "2.00 nm, of W36Si70"], "about": "Plane-wave DFT in VASP, for perfect, free-standing cuts through the crystal, relaxed in r²SCAN in their shortest repeat, and scaled to each other method's lattice. Sizes are nominal. The ballistic conductance counts the open channels at 300 K, and isn't a resistivity. It hasn't been checked against measurements."}], "members": [{"member": "0.48 nm, of W2Si4", "note": "An atom moved by 0.6 Å from the ideal cut, so this has partly rebuilt itself, and may no longer have the named faces or the crystal's packing. It has moments in r²SCAN, unlike the bulk in these runs. r²SCAN tends to overestimate a metal's moments, so they may be too large or spurious. Only r²SCAN's values are of a state with spin, as the other methods' final runs have none, which is part of their spread. In r²SCAN two starts ended in different states of the spins, and this is the lowest that we found.", "r²SCAN": 2.22, "PBEsol": 2.41, "RPBE": 1.89}, {"member": "0.58 nm, of W3Si6", "note": "An atom moved by 1.3 Å from the ideal cut, so this has partly rebuilt itself, and may no longer have the named faces or the crystal's packing. It has moments in r²SCAN, unlike the bulk in these runs. r²SCAN tends to overestimate a metal's moments, so they may be too large or spurious.", "r²SCAN": 2.2, "PBEsol": 2.42, "RPBE": 1.91}, {"member": "0.82 nm, of W6Si12", "note": "An atom moved by 0.6 Å from the ideal cut, so this has partly rebuilt itself, and may no longer have the named faces or the crystal's packing.", "r²SCAN": 2.15, "PBEsol": 2.37, "RPBE": 1.85}, {"member": "0.95 nm, of W8Si16", "note": "An atom moved by 1.1 Å from the ideal cut, so this has partly rebuilt itself, and may no longer have the named faces or the crystal's packing.", "r²SCAN": 2.5, "PBEsol": 2.71, "RPBE": 2.17}, {"member": "1.26 nm, of W14Si28", "note": "It has moments in r²SCAN, unlike the bulk in these runs. r²SCAN tends to overestimate a metal's moments, so they may be too large or spurious. The methods differ by over half on the largest moment, which is part of their spread. Its moments gain only 6 meV, on few k-points, and weren't checked on denser ones, which removed some such gains in other wires. In PBEsol the conductance changes by over half within 0.1 eV of the chemical potential, so a small error in the levels would move it much.", "r²SCAN": 2.56, "PBEsol": 2.74, "RPBE": 2.22}, {"member": "1.65 nm, of W24Si48", "note": "It has moments in r²SCAN, unlike the bulk in these runs. r²SCAN tends to overestimate a metal's moments, so they may be too large or spurious. The methods differ by over half on the largest moment, which is part of their spread. Its moments gain only 15 meV, on few k-points, and weren't checked on denser ones, which removed some such gains in other wires.", "r²SCAN": 2.57, "PBEsol": 2.74, "RPBE": 2.23}, {"member": "2.00 nm, of W36Si70", "r²SCAN": 2.63, "PBEsol": 2.8, "RPBE": 2.29}], "agreement": {"margin": 0.03, "all methods": {"on_each_member's_sign": {"agree": 7, "disagree": 0}, "on_each_pair's_order": {"agree": 17, "disagree": 0, "too_close_to_tell": 4}}, "PBEsol against r²SCAN": {"on_each_member's_sign": {"agree": 7, "disagree": 0}, "on_each_pair's_order": {"agree": 17, "disagree": 0, "too_close_to_tell": 4}, "mean_difference": 0.194, "mean_absolute_difference_as_percent_of_the_mean_size": 8.1, "mean_absolute_difference_in_changes_between_members_as_percent_of_their_mean_size": 11.1}, "RPBE against r²SCAN": {"on_each_member's_sign": {"agree": 7, "disagree": 0}, "on_each_pair's_order": {"agree": 19, "disagree": 0, "too_close_to_tell": 2}, "mean_difference": -0.324, "mean_absolute_difference_as_percent_of_the_mean_size": 13.5, "mean_absolute_difference_in_changes_between_members_as_percent_of_their_mean_size": 9.5}}}]}